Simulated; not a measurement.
{"formula": "CaAg2F8", "space_group": "P4/mcc", "property": "orbital make-up of the electronic states", "method": {"name": "r²SCAN, with Löwdin's projections of the states", "program": "our DFT code", "known_error": "In our tests on 61 crystals, our DFT code and VASP agreed within 0.05 eV on a centre and 1 point on a share nine times in ten, but another choice of orbitals often changes a share by 10 to 60% of itself, and typically moves a centre by 0.1 eV, or by 0.3 for an early metal's d and 0.7 for a metal's p."}, "notes": ["Our DFT code projects the states on free atoms' orbitals, made orthogonal by Löwdin's method, and our own script averages over energy, so counts and shares are approximate.", "A shell's centre is the mean energy of the middle 80% of its filled states, over all its element's atoms, and its marks are the means around their 10% and 90% points. Its count includes its share of the bonds, so a formally empty shell has one too.", "What a shell has below the lowest energy that is counted, as in the 2s bands of N, O and F, is left out, so its count can be short.", "Energies are from the valence-band top, and states are counted down to −12 eV. A shell may have gaps between its marks, so its centre is a mean and needn't be a level. Weight in a distant band can pull a mark far out, and the centre too.", "The shares of the highest filled and the lowest empty state are means over any states that are degenerate with them. Those within 0.3 eV can differ, since a flatter band nearby can outweigh that state.", "The rest of the states lies in shells that aren't named, such as most elements' outer s, or in no orbital, as between the atoms. Most metals' empty p shells aren't projected on, so their neighbours' counts and shares take in part of that weight.", "The empty d shell of Ca is projected on for the shares, and not for the counts.", "The d shell of Ca is wide enough to take in part of the neighbours' states, so its weight in the filled states can be too high.", "The remaining notes are on the crystal's structure and ground state.", "In our tests on oxides and fluorides of Cu or Ag that is beyond divalent, the gap in r²SCAN was typically 45 to 65% narrower than HSE06's, which may itself be too wide."], "values": {"filled_shells": {"Ag 4d": {"electrons_per_atom": 8.9, "centre_eV": -2.96, "lower_mark_eV": -5.3, "upper_mark_eV": -0.5}, "F 2p": {"electrons_per_atom": 5.6, "centre_eV": -2.08, "lower_mark_eV": -4.5, "upper_mark_eV": -0.6}}, "shares_within_0.3_eV_of_the_valence_band_top_percent": {"F 2p": 61, "Ag 4d": 37, "the rest": 2}, "shares_within_0.3_eV_of_the_conduction_band_bottom_percent": {"F 2p": 51, "Ag 4d": 44, "Ca 3d": 1, "the rest": 3}, "shares_of_the_highest_filled_state_percent": {"F 2p": 62, "Ag 4d": 36, "the rest": 2}, "shares_of_the_lowest_empty_state_percent": {"Ag 4d": 46, "F 2p": 46, "Ca 3d": 5, "the rest": 4}}, "structure": {"cell": {"a": 5.583, "c": 10.602}, "sites": [["Ag", "4e", 0, 0.5, 0], ["Ca", "2a", 0, 0, 0.25], ["F", "16n", 0.1594, 0.3081, 0.1251]], "relaxed_in": "r²SCAN", "starting_structure": "a guess, made by putting other elements into another crystal's structure, and relaxing or resizing it with learned potentials"}, "ground_state": {"method": "r²SCAN", "program": "our DFT code", "energy_above_hull_meV_per_atom": 0, "magnetic_order": "none"}, "run_times": {"this_property": ["Our DFT code, r²SCAN single point with density of states, 2 runs (22 atoms, 75 k-points, 600-point k-mesh for the density of states): 21 to 24 s each on 16 vCPUs (AMD EPYC).", "Of these, the runs added for the analysis of the shells (methods run: r²SCAN) used 6.4 vCPU-minutes.", "Of these, the runs added for the analysis of the band edges (methods run: r²SCAN) used 5.6 vCPU-minutes.", "A calculation may also rest on runs that weren't added for it."]}}